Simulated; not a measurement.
{"formula": "BaRhGa2", "space_group": "Cmcm", "property": "orbital make-up of the electronic states", "method": {"name": "r²SCAN, with Löwdin's projections of the states", "program": "our DFT code", "known_error": "In our tests on 61 crystals, our DFT code and VASP agreed within 0.05 eV on a centre and 1 point on a share nine times in ten, but another choice of orbitals often changes a share by 10 to 60% of itself, and typically moves a centre by 0.1 eV, or by 0.3 for an early metal's d and 0.7 for a metal's p."}, "notes": ["Our DFT code projects the states on free atoms' orbitals, made orthogonal by Löwdin's method, and our own script averages over energy, so counts and shares are approximate.", "A shell's centre is the mean energy of the middle 80% of its filled states, over all its element's atoms, and its marks are the means around their 10% and 90% points. Its count includes its share of the bonds, so a formally empty shell has one too.", "Energies are from the Fermi level, and states are counted down to −12 eV, or −17 for Ba 5p, Ga 4s and Ga 4p. A shell may have gaps between its marks, so its centre is a mean and needn't be a level. Weight in a distant band can pull a mark far out, and the centre too.", "Densities of states are of both spins, and are converged to about 5%, except beside narrow peaks and in dips. Those at the Fermi level are averaged over about 0.1 eV, so beside a steep edge they take in its tail.", "The rest of the states lies in shells that aren't named, such as most elements' outer s, or in no orbital, as between the atoms. Most metals' empty p shells aren't projected on, so their neighbours' counts and shares take in part of that weight.", "The empty d shell of Ba is projected on for the shares, and not for the counts.", "The d shell of Ba is wide enough to take in part of the neighbours' states, so its weight at the Fermi level can be too high.", "These states are calculated without spin–orbit coupling, which would split Ba 5p."], "values": {"filled_shells": {"Ba 5p": {"electrons_per_atom": 5.9, "centre_eV": -13.79, "lower_mark_eV": -14.2, "upper_mark_eV": -13.1}, "Rh 4d": {"electrons_per_atom": 8.5, "centre_eV": -2.37, "lower_mark_eV": -4.2, "upper_mark_eV": -1.1}, "Ga 4s": {"electrons_per_atom": 1.2, "centre_eV": -6.45, "lower_mark_eV": -8.7, "upper_mark_eV": -2.1}, "Ga 4p": {"electrons_per_atom": 2.3, "centre_eV": -2.8, "lower_mark_eV": -7.8, "upper_mark_eV": -0.4}}, "states_at_the_fermi_level_per_eV_per_atom": 0.51, "mean_states_per_eV_per_atom_in_ranges_from_the_fermi_level": {"−1.5 to 0 eV": 0.59, "−0.3 to 0 eV": 0.5, "0 to 0.3 eV": 0.5, "0 to 1.5 eV": 0.47}, "shares_at_the_fermi_level_percent": {"Ga 4p": 44, "Rh 4d": 24, "Ba 5d": 20, "Ga 4s": 5, "the rest": 7}, "states_at_the_fermi_level_per_eV_per_atom_of_its_element": {"Ba 5d": 0.4, "Rh 4d": 0.49, "Ga 4s": 0.049, "Ga 4p": 0.45}}, "structure": {"cell": {"a": 4.201, "b": 11.886, "c": 7.405}, "sites": [["Ba", "4c", 0, 0.0457, 0.25], ["Rh", "4c", 0, 0.7868, 0.25], ["Ga", "8f", 0, 0.314, 0.0573]], "relaxed_in": "r²SCAN", "starting_structure": "a guess, made by putting other elements into another crystal's structure, and relaxing or resizing it with learned potentials"}, "ground_state": {"method": "r²SCAN", "program": "our DFT code", "energy_above_hull_meV_per_atom": 55, "magnetic_order": "none"}, "notes_on_the_results": {"notes": ["Within 1.5 eV of the Fermi level the density of states, per eV and atom and averaged over about 0.1 eV, is highest (0.74) at −0.90 eV. Within 1.5 eV of the Fermi level it is lowest (0.35) at +1.35 eV."]}, "run_times": {"this_property": ["Our DFT code, r²SCAN single point with density of states, 2 runs (8 atoms, 405 k-points, 2,601-point k-mesh for the density of states): 27 to 30 s each on 16 vCPUs (AMD EPYC).", "Of these, the runs added for the analysis of the shells (methods run: r²SCAN) used 7.2 vCPU-minutes.", "Of these, the runs added for the analysis of the Fermi level (methods run: r²SCAN) used 8.0 vCPU-minutes.", "A calculation may also rest on runs that weren't added for it."]}}